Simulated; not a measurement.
{"film": "amorphous In–Ga oxide (In:Ga = 3:1)", "defect": "a doubly ionised oxygen vacancy", "series": "Oxygen vacancies in whole cells of amorphous In–Ga–Zn oxides, from film to film", "method": "Plane-wave PAW DFT in our DFT code, at the one k-point (¼, ¼, ¼) and at the film's own fixed lattice. r²SCAN found the structures, with the middle of a smooth cutoff at 330 eV in the searches and then at 540 eV. HSE06, DD-PBE0 and HISS are single points at those structures, at 510 eV. DD-PBE0 has 1/ε∞ = 0.255 of exact exchange, by the film's calculated ε∞, and HISS is a double range-separated hybrid. An even number of electrons was relaxed without spin, and then tested for a lower magnetic state in r²SCAN, but not in the hybrids. \"HSE06, relaxed\" has each structure converged again in HSE06. The search alone was at the k-point (½, ½, ½). A site is named by the metals about its O in the perfect film. A vacancy's site is the O's place that is left over when all O are matched to those by the least movement. The vacancy was relaxed at every O, and again with each near O halfway into it. Further starts came from a learned potential, which relaxed nine hard shakes at every O, and annealed the 16 lowest sites for 16 ps at up to 900 K. The neutral vacancy was relaxed at every O and about the lowest ionised forms, with metals drawn together, but had no anneal of its own, which may raise the level. A neutral form counts only if it keeps its electrons, though one that gives them to the conduction band may lie lower. A minimum or a hop wasn't kept if its atoms that move over 0.5 Å (16 or more, for a neutral form) form a chain across the cell, and so join their own images. A glass can relax for good when it's disturbed. So at low or limiting minima the defect was undone and the film relaxed, and any gain of over 0.05 eV was added back there, and at each minimum that is nearer to that film than to the first. That test can miss a gain, so a low site may still owe some of its depth to one. It can also find a gain that a form hadn't taken, which puts that form too high. A vacancy's O was put back in its own place and in other holes, 24 of them for the lowest sites. Hops between those minima were then tried in rounds, the likeliest to carry the flow first, by nudged elastic bands, and each saddle was converged and relaxed down both sides. It gets the lesser of their gains, and lies no lower than either. A converged elastic band also joins its own ends, at its top, and a low one that failed to was run longer, with twice the images. A band can step over a narrow saddle or a gain, or pass through a minimum or a hop that spans the cell, and so may join its ends too low. A minimum's chain across the cell was counted from the first film. But once the search had ended, up to two refused minima of charge +2 were tested further, if they lay over 0.05 eV under the lowest and had no chain as counted from a film that had relaxed for good. Each was kept if it stayed that low after more tests for a gain, and also after allowing for its change against plain vacancies in a cell four times as large. A gain that those tests found was also added back at any kept minimum that is nearer to its film than to every earlier one. The long-range barrier is the top of the lowest way that was found from a site to its own periodic image, over the cell's lowest site, without the zero-point energy. The diffusivity D is that of one defect in equilibrium on the whole periodic network, as the mean of three axes. The search aims at the lowest way in any direction, so D is often that of one channel, which repeats from cell to cell. Rates are from harmonic transition-state theory with quantum modes and no thermal expansion, times Skodje and Truhlar's tunnelling factor for a parabolic barrier. A prefactor is one saddle's rate divided by exp(−barrier/kT), so it includes the zero-point energy, which the barrier leaves out. Every method's rate has r²SCAN's prefactor, in which any other mode within 15 cm⁻¹ of zero counts as 15. The modes are the whole cell's, at the search's settings. A site's share of the time includes its vibrations' free energy, and a rate from the lowest site counts only for that site's share. Only the sites and saddles that matter most were converged at 540 eV, and have their own hybrids and modes. The rest keep the search's energies, moved as those moved on average, though a hybrid can reorder them by a few tenths of an eV. A linear fit of ours, of the hybrids' energies to interatomic distances, then picked any further minima of charge +2 that a hybrid might put under the lowest, and up to three of those were converged too. One was passed over if it lay in another relaxed film, or if its own or a neighbour's undoing showed a gain in r²SCAN, or by that fit one of over half its depth in a hybrid. No value is the fit's. It also picked saddles to converge, where their assumed heights made a hybrid's way across seem too low or too high. A step's free energy is never taken as lower than that of either end. Where unconverged minima more than halved D in that way, the weightiest were converged too. A missed hop would make D too low, and a missed deeper site too high. A real film also has rarer and deeper sites than one cell, and other defects that trap, so fewer defects should move more slowly there. A formation energy has the Fermi level at the same method's conduction edge, with the atoms at rest, counts O from ½O₂ and H from ½H₂, and has Kumagai and Oba's correction for a charge's images, as the mean over the cell's converged structures at that charge. The level is the Fermi level at which the lowest forms that were found at the two charges tie, wherever they lie in the cell. It's counted from that edge, so one in the gap is negative. D is the vacancy's, as the net flow of O that it carries, and not a tracer's. D at the edge is for the Fermi level at the conduction edge, if the ionised vacancy freely becomes the cell's lowest neutral one, which is assumed not to move. That one's hops would raise it, and a lower neutral form would lower it. It leaves out the charge +1, and the change in vibrations between those two. In, Ga and Zn count as bonded to O within 2.65, 2.35 and 2.5 Å, and to H within 2.45, 2.2 and 2.25. A bond to O is broken or made if it passes that by 0.15 Å on both sides.", "film's_making": "The film is modelled by 8 cubic, periodic and stoichiometric cells of 180 atoms, with no surface and no hydrogen of their own. A learned potential cooled each from a melt, at 10 K/ps from 1,900 to 700 K, at no pressure. r²SCAN relaxed the cells to zero pressure, though a cube keeps a shear stress of about 1 GPa, and aged them: it put a vacancy (neutral, and +2) or a proton at each O, or a hydride beside each metal atom, relaxed, undid that and relaxed again, and kept any form that was over 0.04 eV lower with no O–O or metal–metal bond. A wider search can still find lower ones. A sputtered or ALD film isn't made so, and its structure may differ.", "known_errors": "An ionised vacancy's change fills much of so small a cell, so one cell's figures are rough. In six cells of different compositions, r²SCAN's search went on with more starts at every O, about 65% more hops and a longer anneal at 1,000 K. That found a lower way across in three, by 0.10 to 0.32 eV, and moved the barrier by 0.13 eV (root mean square; 9%) and D at 300 °C by 0.9 of a decade. In 12 cells the lowest site and the two weightiest saddles were converged again in a cell eight times as large, in r²SCAN at the lower cutoff and with no new search. The heights of 19 saddles moved by 0.27 eV (root mean square; 19% of the mean barrier), and by up to 0.8, while 5 didn't converge. None of those cells was of lowered density. A minimum that is nearer to several relaxed films than to the first takes the greatest of their gains, which may be too much. At the search's own sites every method takes r²SCAN's gain, which the lowest has in about a third of the cells. Some of a site's depth in a hybrid may be a gain of the film's that r²SCAN lacks. The remaining tests were of single hops in such films. At the full cutoff and with opposite finite differences, 12 hops' r²SCAN prefactors moved by 0.08 of a decade (root mean square; 20%), but the harmonic approximation itself wasn't tested. At the same structures, 31 r²SCAN barriers differed in VASP by 0.05 eV (root mean square; 6%). Against the RPA at the same structures, 36 barriers of defects with H were on average 12% lower in r²SCAN, and 7 to 8% in HSE06 and DD-PBE0, while HISS's scattered by 12%. For 24 of bare vacancies, the root mean square difference was 5% in HSE06 and DD-PBE0, 10% in r²SCAN and 14% in HISS.", "lab_check": "We found no measured barrier or rate that is known to be this defect's, so these values are unchecked. Models of films' anneals and transistors' drift that were built on like calculations have missed their tests against measurements.", "cell": {"name": "cell 4", "atoms": "In54 Ga18 O108", "side_Å": 13.26, "film's_density_g/cm³": 6.51, "defects_per_cm³": "4e+20"}, "search": "793 relaxations and 630 tried hops gave 501 minima and 269 saddles that were kept. Of those, 4 sites and 18 tops were converged at 540 eV and kept, which in r²SCAN at 300 °C have 100% of the defect's time and 83% of the resistance. The main ones are given.", "lowest_sites": [{"site": "O 151 (In2Ga)", "film's_change": {"furthest_move": "In by 1.07 Å", "move_over_0.5_Å": "5 In and 7 O", "bonds_broken": "6 In–O and 1 Ga–O", "bonds_made": "7 In–O"}, "over_the_lowest_eV": {"r²SCAN": 0.0, "HSE06": 0.12, "DD-PBE0": 0.13, "HISS": 0.61, "HSE06, relaxed": 0.07}, "share_of_the_defect's_time_in_r²SCAN": {"100 °C": "100%", "400 °C": "99%"}}, {"site": "O 164 (InGa2)", "film's_change": {"furthest_move": "Ga by 1.17 Å", "move_over_0.5_Å": "2 Ga, 5 In and 11 O", "bonds_broken": "10 In–O and 1 Ga–O", "bonds_made": "7 In–O and 2 Ga–O"}, "over_the_lowest_eV": {"r²SCAN": 0.21, "HSE06": 0.07, "DD-PBE0": 0.08, "HISS": 0.17, "HSE06, relaxed": 0.09}, "share_of_the_defect's_time_in_r²SCAN": {"100 °C": "0%", "400 °C": "0%"}}, {"site": "O 164 (InGa2)", "film's_change": {"furthest_move": "Ga by 1.11 Å", "move_over_0.5_Å": "3 Ga, 5 In and 9 O", "bonds_broken": "9 In–O and 3 Ga–O", "bonds_made": "6 In–O and 2 Ga–O"}, "over_the_lowest_eV": {"r²SCAN": 0.21, "HSE06": 0.0, "DD-PBE0": 0.0, "HISS": 0.0, "HSE06, relaxed": 0.0}, "share_of_the_defect's_time_in_r²SCAN": {"100 °C": "0%", "400 °C": "0%"}}], "lowest_way_across_in_r²SCAN": {"steps": 15, "sites": "O 129 (In2Ga), O 108 (InGa2), O 145 (In4), O 138 (In4), O 118 (In2Ga), O 136 (In2Ga), O 129 (In2Ga)"}, "limiting_steps": [{"step": "one O shifts, by under 1.5 Å", "top": "a saddle", "sites": ["In2Ga", "In2Ga"], "O_moves_Å": 1.33, "film's_change": {"furthest_move": "O by 1.33 Å", "move_over_0.5_Å": "1 O", "bonds_broken": "1 Ga–O", "bonds_made": "1 In–O"}, "moving_O's_metals": "Ga at 1.78 Å (4 O), In at 2.16 Å (6 O)", "atoms_within_3.5_Å_of_the_moving_O_xyz": "O 0.00 0.00 0.00; Ga -0.71 1.50 0.65; In 0.46 -1.42 -1.55; Ga 2.48 0.56 -0.47; O -1.19 -0.28 -2.52; O -1.12 -2.53 -0.50; O 0.00 1.60 2.35; O 1.89 -0.05 -2.20; In -2.50 -1.04 -1.09; O 1.73 -2.40 -0.04; O 2.82 -0.04 1.28; In 0.04 -2.84 1.24; O -0.51 3.16 -0.13; O 1.16 -1.49 2.62; O -2.58 1.83 0.98; O 2.40 2.39 -0.44", "imaginary_wavenumber_cm⁻¹": 167, "over_the_lowest_site_eV": {"r²SCAN": 1.31, "HSE06": 1.23, "DD-PBE0": 1.24, "HISS": 1.43, "HSE06, relaxed": 1.25}, "prefactor_from_r²SCAN's_lowest_site_THz": {"100 °C": 1.1, "200 °C": 1.5, "300 °C": 1.8, "400 °C": 2.0}, "share_of_the_network's_resistance_in_r²SCAN": {"100 °C": "54%", "400 °C": "25%"}}, {"step": "the film rearranges about the defect", "top": "a saddle", "sites": ["In2Ga", "In2Ga"], "O_moves_Å": 1.38, "film's_change": {"furthest_move": "O by 1.38 Å", "move_over_0.5_Å": "1 O and 1 In", "bonds_broken": "2 In–O and 1 Ga–O", "bonds_made": "3 In–O"}, "moving_O's_metals": "Ga at 1.78 Å (4 O), In at 2.17 Å (6 O)", "atoms_within_3.5_Å_of_the_moving_O_xyz": "O 0.00 0.00 0.00; Ga -0.65 1.56 0.58; In 0.49 -1.40 -1.57; Ga 2.50 0.60 -0.55; O -1.12 -2.49 -0.54; O -1.17 -0.24 -2.52; O 0.19 1.77 2.23; In -2.49 -1.00 -1.10; O 1.82 0.06 -2.28; O 1.73 -2.37 -0.08; In -0.01 -2.68 1.23; O 2.89 -0.02 1.18; O 1.21 -1.42 2.57; O -2.53 1.84 0.83; O -0.47 3.23 -0.19; O 2.43 2.43 -0.46", "imaginary_wavenumber_cm⁻¹": 165, "over_the_lowest_site_eV": {"r²SCAN": 1.3, "HSE06": 1.21, "DD-PBE0": 1.22, "HISS": 1.45, "HSE06, relaxed": 1.2}, "prefactor_from_r²SCAN's_lowest_site_THz": {"100 °C": 0.57, "200 °C": 0.79, "300 °C": 0.96, "400 °C": 1.1}, "share_of_the_network's_resistance_in_r²SCAN": {"100 °C": "32%", "400 °C": "16%"}, "sets_the_barrier_in": ["r²SCAN"]}, {"step": "O moves into the vacancy", "top": "a saddle", "sites": ["In4", "In2Ga"], "O_moves_Å": 1.76, "film's_change": {"furthest_move": "O by 1.76 Å", "move_over_0.5_Å": "4 O and 1 In", "bonds_broken": "1 In–O and 1 Ga–O", "bonds_made": "3 In–O"}, "moving_O's_metals": "In at 2.07 Å (5 O), In at 2.10 Å (6 O), Ga at 2.29 Å (5 O), In at 2.51 Å (5 O)", "atoms_within_3.5_Å_of_the_moving_O_xyz": "O 0.00 0.00 0.00; In 0.19 1.36 1.56; In 0.86 -1.78 -0.73; Ga -2.03 -0.27 -1.03; In 1.33 1.42 -1.58; O -2.04 1.61 -0.94; O -1.06 -1.61 -1.98; O 1.42 -0.47 -2.35; O 0.49 2.75 -0.14; O -2.86 -1.39 0.40; O -0.68 -3.29 0.04; Ga -1.83 -2.63 1.33; O 1.83 -2.86 0.72", "imaginary_wavenumber_cm⁻¹": 90, "over_the_lowest_site_eV": {"r²SCAN": 1.11, "HSE06": 0.9, "DD-PBE0": 0.92, "HISS": 1.06, "HSE06, relaxed": 0.89}, "prefactor_from_r²SCAN's_lowest_site_THz": {"100 °C": 0.15, "200 °C": 0.23, "300 °C": 0.29, "400 °C": 0.34}, "share_of_the_network's_resistance_in_r²SCAN": {"100 °C": "2%", "400 °C": "8%"}}, {"step": "O moves into the vacancy", "top": "a saddle", "sites": ["In2Ga", "InGa2"], "O_moves_Å": 1.79, "film's_change": {"furthest_move": "O by 1.79 Å", "move_over_0.5_Å": "3 O and 1 Ga", "bonds_broken": "3 In–O", "bonds_made": "3 In–O"}, "moving_O's_metals": "Ga at 1.81 Å (4 O), In at 2.00 Å (5 O)", "atoms_within_3.5_Å_of_the_moving_O_xyz": "O 0.00 0.00 0.00; Ga 1.63 -0.30 0.71; In -1.21 -1.42 -0.74; O 1.57 1.46 1.46; O 2.52 -1.17 -0.68; In -0.45 1.85 2.24; O -2.85 -0.80 0.39; O -1.91 2.21 0.69; In -0.15 1.16 -2.85; O 0.16 -1.78 -2.57; O 0.26 2.82 -1.57; Ga 1.93 -1.27 -2.43; O -2.26 1.53 -2.02; O 1.90 0.52 -2.88; In 1.82 2.98 0.11", "imaginary_wavenumber_cm⁻¹": 74, "over_the_lowest_site_eV": {"r²SCAN": 1.22, "HSE06": 1.18, "DD-PBE0": 1.19, "HISS": 1.48, "HSE06, relaxed": 1.17}, "prefactor_from_r²SCAN's_lowest_site_THz": {"100 °C": 1.9, "200 °C": 2.6, "300 °C": 3.2, "400 °C": 3.5}, "share_of_the_network's_resistance_in_r²SCAN": {"100 °C": "0%", "400 °C": "0%"}, "sets_the_barrier_in": ["HSE06", "DD-PBE0", "HSE06, relaxed"], "notes": ["Here or in a minimum beside it the film itself has relaxed for good, for which 0.08 eV, from the search, was added to every method's energy."]}, {"step": "O moves into the vacancy", "top": "a saddle", "sites": ["InGa2", "In2Ga"], "O_moves_Å": 1.07, "film's_change": {"furthest_move": "O by 1.79 Å", "move_over_0.5_Å": "3 O and 1 Ga", "bonds_broken": "3 In–O and 1 Ga–O", "bonds_made": "2 In–O and 1 Ga–O"}, "moving_O's_metals": "In at 2.07 Å (5 O), In at 2.27 Å (6 O), In at 2.28 Å (6 O)", "atoms_within_3.5_Å_of_the_moving_O_xyz": "O 0.00 0.00 0.00; In 0.75 -0.44 1.88; In 0.16 0.10 -2.27; In -1.68 1.52 0.25; O -0.76 1.95 -1.61; Ga -1.96 -1.51 0.92; O -2.13 0.19 1.77; O -1.28 -2.60 -0.43; O -0.63 -2.15 2.04; In 2.96 0.93 -0.24; O 2.16 0.91 -2.11; O 2.53 0.76 1.85; O 1.99 -2.26 1.28; O -1.84 -0.84 -2.67; O -0.70 3.27 0.90; In 0.41 -3.44 0.45", "imaginary_wavenumber_cm⁻¹": 77, "over_the_lowest_site_eV": {"r²SCAN": 1.37, "HSE06": 1.2, "DD-PBE0": 1.21, "HISS": 1.39, "HSE06, relaxed": 1.2}, "prefactor_from_r²SCAN's_lowest_site_THz": {"100 °C": 0.27, "200 °C": 0.43, "300 °C": 0.55, "400 °C": 0.64}, "share_of_the_network's_resistance_in_r²SCAN": {"100 °C": "0%", "400 °C": "0%"}, "sets_the_barrier_in": ["HISS"]}], "long-range_barrier_eV": {"r²SCAN": 1.3, "HSE06": 1.18, "DD-PBE0": 1.19, "HISS": 1.4, "HSE06, relaxed": 1.17}, "its_range_across_methods": {"eV": 0.22, "percent_of_their_mean": 18}, "that_barrier_plus_the_lowest_site's_formation_energy_eV": {"r²SCAN": 2.38, "HSE06": 2.41, "DD-PBE0": 3.07, "HISS": 3.35, "HSE06, relaxed": 2.5}, "plainly_relaxed_vacancies_over_the_lowest_site_in_r²SCAN_eV": {"least": 0.39, "median": 1.63}, "level_(+2/0)_between_the_lowest_forms,_from_the_conduction_edge_eV": {"r²SCAN": 0.59, "HSE06": 0.44, "DD-PBE0": 0.13, "HISS": 0.29, "HSE06, relaxed": 0.39}, "diffusivity": {"100 °C": {"log10_of_D_in_cm²/s": {"r²SCAN": -19.7, "HSE06": -17.0, "DD-PBE0": -17.1, "HISS": -19.5, "HSE06, relaxed": -17.5}, "range_in_decades": 2.6, "log10_of_D_at_the_edge": "the same"}, "200 °C": {"log10_of_D_in_cm²/s": {"r²SCAN": -15.8, "HSE06": -13.9, "DD-PBE0": -13.9, "HISS": -15.6, "HSE06, relaxed": -14.2}, "range_in_decades": 2.0, "log10_of_D_at_the_edge": "the same"}, "300 °C": {"log10_of_D_in_cm²/s": {"r²SCAN": -13.4, "HSE06": -11.8, "DD-PBE0": -11.8, "HISS": -13.1, "HSE06, relaxed": -12.0}, "range_in_decades": 1.6, "log10_of_D_at_the_edge": "the same"}, "400 °C": {"log10_of_D_in_cm²/s": {"r²SCAN": -11.7, "HSE06": -10.3, "DD-PBE0": -10.3, "HISS": -11.3, "HSE06, relaxed": -10.5}, "range_in_decades": 1.4, "log10_of_D_at_the_edge": "the same"}}, "Arrhenius_fit_of_D": {"activation_energy_eV": {"r²SCAN": 1.32, "HSE06": 1.11, "DD-PBE0": 1.12, "HISS": 1.36, "HSE06, relaxed": 1.16}, "log10_of_D0_in_cm²/s": {"r²SCAN": -1.8, "HSE06": -2.0, "DD-PBE0": -2.0, "HISS": -1.1, "HSE06, relaxed": -1.8}}, "notes": ["The defect was undone at 51 minima of charge +2, and gains of up to 0.78 eV were added back at 29 of all 501. Without that, r²SCAN's barrier in the search would be 1.15 eV and not 1.30.", "In the search's r²SCAN a refused minimum lay 0.45 eV (35% of the long-range barrier) under the lowest site, in a film that had relaxed for good, with the gain that was then known added back. It wasn't kept, as its own or a neighbouring minimum's test found a still lower film, though it may not have taken all that gain.", "In the search's r²SCAN a refused minimum lay 0.32 eV (24% of the long-range barrier) under the lowest site, in a film that had relaxed for good, with the gain that was then known added back. It wasn't kept, as its own or a neighbouring minimum's test found a still lower film, though it may not have taken all that gain.", "The closing checks raised the way's top by 0.14 eV in r²SCAN, and no other way was tried after that.", "At 1 of the converged sites and tops the run in relaxed HSE06 failed or moved away, so the HSE06 single point stands in, plus the others' mean change on relaxing."], "run_times": ["rough r²SCAN relaxations of a search, in our DFT code, 56 runs (180 atoms): 26 to 939 s each on 8 vCPUs (AMD EPYC, Intel Xeon).", "rough r²SCAN searches for saddles, from guesses or nudged elastic bands, with their descents, in our DFT code, 210 runs (179 atoms): 32 to 149 s each on one H200.", "rough r²SCAN relaxations of a search, in our DFT code, 198 runs (180 atoms): 8 to 37 s each on one H200.", "rough r²SCAN nudged elastic bands with twice the images, and their saddles and descents, in our DFT code, 4 runs (179 atoms): 50 to 68 s each on one H200.", "rough r²SCAN relaxations of a search, in our DFT code, 31 runs (180 atoms): 94 to 2,660 s each on 4 vCPUs (AMD EPYC, Intel Xeon).", "r²SCAN relaxation and single point, in our DFT code, 4 runs (179 atoms): 15 to 28 s each on one H200.", "single points in HSE06, DD-PBE0, HISS, with the search for lower states, in our DFT code, 16 runs (179 atoms): 37 to 60 s each on one H200.", "HSE06 relaxation and single point, in our DFT code, 4 runs (179 atoms): 26 to 30 s each on one H200.", "the whole cell's rough r²SCAN force constants, by finite differences, in our DFT code, 16 runs (179 atoms): 132 to 192 s each on one H200.", "r²SCAN saddle search and single point, in our DFT code, 12 runs (179 atoms): 13 to 21 s each on one H200.", "HSE06 saddle search and single point, in our DFT code, 11 runs (179 atoms): 34 to 66 s each on one H200.", "the molecule O₂ in each method, in our DFT code (2 atoms): 43 s on one H200.", "r²SCAN saddle search and single point, in our DFT code, 6 runs (179 atoms): 285 to 446 s each on 8 vCPUs (Intel Xeon).", "single points in HSE06, DD-PBE0, HISS, with the search for lower states, in our DFT code, 6 runs (179 atoms): 39 to 75 s each on one H100.", "HSE06 saddle search and single point, in our DFT code, 6 runs (179 atoms): 31 to 37 s each on one H100.", "the whole cell's rough r²SCAN force constants, by finite differences, in our DFT code, 6 runs (179 atoms): 152 to 234 s each on one H100."]}